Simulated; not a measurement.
{"title": "Ordered monolayers of R–PO(OH)₂ (R = octadecyl) on bare Ir(111)", "method": "Plane-wave PAW DFT in VASP 6.6.1, at 0 K with no vibrations. rev-vdW-DF2 relaxed the structures, and r²SCAN+rVV10, optB88-vdW and BEEF-vdW are single points on those. The three vdW-DFs use VASP's recommended PAW datasets at 500 eV, and r²SCAN+rVV10 harder ones at 600 eV. The single points have real-space projectors, a dipole correction and on a metal a finer mesh of k-points than the relaxations. Smearing is Gaussian, of 0.15 eV on a metal and otherwise 0.03, and energies are extrapolated to none. At each density, rigid molecules with extended chains were packed from random starts, the learned potential PET-MAD-S with D3 relaxed and varied the best of those, and DFT relaxed the lowest few. The free molecule is the lowest of up to four conformers, with its chain extended.", "known_errors": "This kind of calculation missed our marks against measured monolayers, each of which was compared at its measured density, or else at the one with the lowest energy per molecule. For 33 layers the change of work function was off by 0.5 to 0.6 eV (69 to 87%, by the functional), mostly too negative, which is about as poor as guessing one value. Only 8 of those were measured from a clean face, and there rev-vdW-DF2 was off by 0.4 eV (56%). The tilts of 22 were off by 23° (109%), mostly too large. The thicknesses of 13 were off by 18%, and the densities of 18 by 19%, both mostly too small. The energies are unchecked. A second, harder search of 55 random layers found a packing over 0.1 eV lower for 3 of them, by up to 0.3 eV (16%). It moved their changes of work function, which depend strongly on the packing, by about 0.14 eV (12%) on average, and by up to 1.6 eV. Finer k-points moved 16 layers' energies by at most 0.02 eV (0.3% on average). The layer is a perfect crystal with at most three molecules in its cell, on a flat face. So small a cell can space the heads unevenly, which overstates a layer's crowding. A real layer has disordered chains, domains and pinholes, and may rebuild the face, as thiolates do on Cu, Ag and Au by binding adatoms. The search started from the stated form of the head, with acidic protons free to move, so another form may be lower. No barrier to forming the layer, or to its falling apart, was calculated. The energies leave out the entropy that a gas loses on binding, and any solvent, so they don't by themselves say which density forms. ", "face": {"name": "bare Ir(111)", "made": "The slab was cut from the bulk crystal, with 4 atomic layers. The lowest 2 are held at the bulk's places. It keeps the lattice constants of r²SCAN+rVV10, and was relaxed again in each layer's own cell."}, "molecule": {"formula": "C₁₈H₃₉O₃P", "smiles": "OP(=O)(O)CCCCCCCCCCCCCCCCCC", "R": "octadecyl"}, "equation": "R–PO(OH)₂ → RPO₃* + H₂", "notation": "* marks what is on the face, and a negative energy is downhill from the clean face and the gas. A tilt is from the face's normal, and the thickness runs from the clean face's highest atom to each molecule's highest, both other than H, and is averaged over the cell's molecules. The change of work function is that of the vacuum level over the face, against that under the slab.", "layers": [{"molecules_per_nm²": 5.24, "area_per_molecule_Å²": 19.1, "molecules_in_the_cell": 1, "k_points": "10×10", "energy_of_the_equation_per_molecule_eV": {"rev-vdW-DF2": -2.27, "r²SCAN+rVV10": -2.48, "optB88-vdW": -2.94, "BEEF-vdW": -1.45}, "energy_per_area_in_rev-vdW-DF2_eV_per_nm²": -11.9, "change_of_work_function_eV": {"rev-vdW-DF2": -2.06, "r²SCAN+rVV10": -1.93, "optB88-vdW": -1.97, "BEEF-vdW": -1.82}, "work_function_of_the_clean_slab_eV": {"rev-vdW-DF2": 5.79, "r²SCAN+rVV10": 5.64, "optB88-vdW": 5.77, "BEEF-vdW": 5.72}, "tilt_of_each_tail_degrees": [16], "thickness_Å": 24.8, "gauche_bonds_within_the_cell's_tails": 0, "each_molecule's_bonds_to_the_face_Å": ["O–Ir 2.05, O–Ir 2.05, O–Ir 2.07"], "packings_relaxed_with_the_potential": 60, "DFT's_other_packings_above_it_eV_per_molecule": [0.03, 0.03]}, {"molecules_per_nm²": 4.49, "area_per_molecule_Å²": 22.3, "molecules_in_the_cell": 2, "k_points": "5×9", "energy_of_the_equation_per_molecule_eV": {"rev-vdW-DF2": -2.38, "r²SCAN+rVV10": -2.67, "optB88-vdW": -3.06, "BEEF-vdW": -1.39}, "energy_per_area_in_rev-vdW-DF2_eV_per_nm²": -10.7, "change_of_work_function_eV": {"rev-vdW-DF2": -1.83, "r²SCAN+rVV10": -1.71, "optB88-vdW": -1.75, "BEEF-vdW": -1.6}, "work_function_of_the_clean_slab_eV": {"rev-vdW-DF2": 5.79, "r²SCAN+rVV10": 5.64, "optB88-vdW": 5.77, "BEEF-vdW": 5.72}, "tilt_of_each_tail_degrees": [41, 40], "thickness_Å": 20.5, "gauche_bonds_within_the_cell's_tails": 0, "each_molecule's_bonds_to_the_face_Å": ["O–Ir 2.04, O–Ir 2.06, O–Ir 2.06", "O–Ir 2.07, O–Ir 2.07, O–Ir 2.08"], "packings_relaxed_with_the_potential": 80, "DFT's_other_packings_above_it_eV_per_molecule": [0.0, 0.11]}, {"molecules_per_nm²": 3.93, "area_per_molecule_Å²": 25.5, "molecules_in_the_cell": 1, "k_points": "8×9", "energy_of_the_equation_per_molecule_eV": {"rev-vdW-DF2": -2.33, "r²SCAN+rVV10": -2.57, "optB88-vdW": -3.0, "BEEF-vdW": -1.64}, "energy_per_area_in_rev-vdW-DF2_eV_per_nm²": -9.2, "change_of_work_function_eV": {"rev-vdW-DF2": -1.73, "r²SCAN+rVV10": -1.63, "optB88-vdW": -1.66, "BEEF-vdW": -1.5}, "work_function_of_the_clean_slab_eV": {"rev-vdW-DF2": 5.78, "r²SCAN+rVV10": 5.64, "optB88-vdW": 5.77, "BEEF-vdW": 5.71}, "tilt_of_each_tail_degrees": [46], "thickness_Å": 19.2, "gauche_bonds_within_the_cell's_tails": 0, "each_molecule's_bonds_to_the_face_Å": ["O–Ir 2.07, O–Ir 2.07, O–Ir 2.08"], "packings_relaxed_with_the_potential": 80, "DFT's_other_packings_above_it_eV_per_molecule": [0.04, 0.07]}], "between_the_densities": {"molecules_per_nm²_with_the_lowest_energy_per_molecule": {"rev-vdW-DF2": 4.49, "r²SCAN+rVV10": 4.49, "optB88-vdW": 4.49, "BEEF-vdW": 3.93}, "one_density_is_within_0.05_eV_of_the_lowest_in_every_method": false, "energy_of_each_added_molecule_eV": {"from 3.93 to 4.49 per nm²": {"rev-vdW-DF2": -2.7, "r²SCAN+rVV10": -3.4, "optB88-vdW": -3.5, "BEEF-vdW": 0.3}, "from 4.49 to 5.24 per nm²": {"rev-vdW-DF2": -1.6, "r²SCAN+rVV10": -1.4, "optB88-vdW": -2.2, "BEEF-vdW": -1.8}}, "note": "An added molecule's energy is a small difference between two layers, which magnifies their errors several times."}, "structure_of_one_layer": {"molecules_per_nm²": 4.49, "cell_Å": [[-9.488, -2.348, 0.0], [0.0, -4.695, 0.0], [0.0, 0.0, 54.0]], "atoms_Å": ["Ir -2.71 -3.13 1.00 held", "Ir -1.36 -3.91 3.21 held", "Ir 0.00 -4.69 5.45", "Ir -8.13 -3.13 7.66", "Ir 0.00 -3.13 1.00 held", "Ir -8.13 -6.26 3.21 held", "Ir -6.79 -2.35 5.48", "Ir -5.41 -3.12 7.62", "Ir -1.36 -0.78 1.00 held", "Ir 0.00 -1.57 3.21 held", "Ir -8.13 -4.69 5.48", "Ir -6.79 -5.48 7.64", "Ir -6.78 -5.48 1.00 held", "Ir -5.42 -1.57 3.21 held", "Ir -4.08 -2.35 5.43", "Ir -2.71 -3.13 7.57", "Ir -8.13 -3.13 1.00 held", "Ir -6.78 -3.91 3.21 held", "Ir -5.43 -4.69 5.44", "Ir -4.03 -5.49 7.63", "Ir -5.42 -3.13 1.00 held", "Ir -4.07 -3.91 3.21 held", "Ir -2.71 -4.71 5.44", "Ir -1.39 -0.79 7.66", "Ir -4.07 -5.48 1.00 held", "Ir -2.71 -1.57 3.21 held", "Ir -1.34 -2.34 5.44", "Ir -0.02 -3.12 7.65", "O -6.67 -5.43 9.70", "P -5.38 -4.70 10.15", "O -5.36 -3.22 9.66", "O -4.09 -5.44 9.69", "C -5.31 -4.56 11.93", "C -4.08 -3.74 12.34", "C -4.16 -3.30 13.79", "C -3.01 -2.39 14.20", "C -3.13 -1.93 15.64", "C -2.00 -1.00 16.08", "C -2.13 -0.57 17.53", "C -1.00 0.35 17.99", "C -1.13 0.77 19.45", "C -0.00 1.68 19.91", "C -0.13 2.09 21.38", "C 1.01 2.99 21.85", "C 0.88 3.40 23.31", "C 2.01 4.31 23.79", "C 1.87 4.72 25.25", "C 3.00 5.62 25.74", "C 2.85 6.04 27.21", "C 3.99 6.93 27.69", "H -5.31 -5.57 12.38", "H -6.24 -4.06 12.24", "H -3.17 -4.34 12.15", "H -3.99 -2.86 11.68", "H -5.12 -2.77 13.96", "H -4.19 -4.19 14.46", "H -2.97 -1.52 13.52", "H -2.05 -2.92 14.05", "H -4.10 -1.42 15.79", "H -3.15 -2.81 16.31", "H -1.97 -0.11 15.42", "H -1.03 -1.51 15.93", "H -2.16 -1.46 18.18", "H -3.10 -0.06 17.67", "H -0.03 -0.16 17.83", "H -0.97 1.25 17.34", "H -1.17 -0.13 20.09", "H -2.10 1.28 19.59", "H 0.04 2.58 19.28", "H 0.97 1.16 19.76", "H -0.17 1.18 22.01", "H -1.10 2.60 21.53", "H 1.05 3.90 21.21", "H 1.97 2.48 21.69", "H 0.84 2.50 23.95", "H -0.09 3.92 23.46", "H 2.06 5.21 23.15", "H 2.98 3.79 23.64", "H 0.90 5.24 25.39", "H 1.82 3.82 25.89", "H 3.06 6.52 25.11", "H 3.97 5.10 25.61", "H 1.89 6.57 27.33", "H 2.78 5.14 27.84", "H 3.85 7.25 28.74", "H 4.96 6.40 27.64", "H 4.08 7.84 27.07", "O -10.81 -7.77 9.74", "P -9.52 -7.04 10.21", "O -9.55 -5.56 9.72", "O -8.24 -7.77 9.72", "C -9.53 -7.00 12.02", "C -8.35 -6.24 12.64", "C -8.50 -6.01 14.16", "C -7.36 -5.18 14.77", "C -7.51 -4.86 16.26", "C -6.38 -3.97 16.79", "C -6.50 -3.56 18.26", "C -5.37 -2.65 18.74", "C -5.48 -2.23 20.21", "C -4.34 -1.32 20.67", "C -4.46 -0.89 22.14", "C -3.32 0.02 22.61", "C -3.44 0.44 24.08", "C -2.31 1.34 24.56", "C -2.44 1.74 26.03", "C -1.30 2.64 26.53", "C -1.45 3.04 28.00", "C -0.30 3.92 28.50", "H -9.59 -8.04 12.37", "H -10.49 -6.51 12.29", "H -7.41 -6.79 12.43", "H -8.24 -5.27 12.13", "H -9.46 -5.49 14.35", "H -8.58 -6.99 14.68", "H -7.28 -4.23 14.21", "H -6.40 -5.70 14.61", "H -8.48 -4.34 16.43", "H -7.56 -5.79 16.85", "H -6.32 -3.05 16.17", "H -5.41 -4.49 16.64", "H -6.54 -4.47 18.89", "H -7.47 -3.05 18.42", "H -4.40 -3.17 18.58", "H -5.33 -1.75 18.10", "H -5.52 -3.13 20.85", "H -6.45 -1.71 20.36", "H -4.31 -0.41 20.03", "H -3.37 -1.83 20.52", "H -4.50 -1.79 22.78", "H -5.42 -0.37 22.29", "H -3.28 0.92 21.97", "H -2.35 -0.50 22.46", "H -3.49 -0.47 24.71", "H -4.41 0.96 24.23", "H -2.26 2.25 23.93", "H -1.34 0.82 24.41", "H -3.40 2.27 26.18", "H -2.50 0.84 26.66", "H -1.24 3.54 25.90", "H -0.34 2.11 26.39", "H -2.41 3.59 28.12", "H -1.53 2.14 28.62", "H -0.46 4.25 29.53", "H 0.65 3.37 28.46", "H -0.19 4.82 27.87"]}, "run_times": ["rev-vdW-DF2 relaxation of a molecule in VASP, with the learned potential PET-MAD-S choosing the steps, 3 runs (61 atoms): 573 to 789 s each on 32 vCPUs (AMD EPYC).", "single points of a molecule in VASP, in rev-vdW-DF2, optB88-vdW, BEEF-vdW (61 atoms): 480 s on 32 vCPUs (AMD EPYC).", "single points of a molecule in VASP, in r²SCAN+rVV10 (61 atoms): 666 s on 32 vCPUs (Intel Xeon).", "rev-vdW-DF2 relaxation of a molecule in VASP, with the learned potential PET-MAD-S choosing the steps (2 atoms): 160 s on 8 vCPUs (AMD EPYC).", "single points of a molecule in VASP, in rev-vdW-DF2, optB88-vdW, BEEF-vdW (2 atoms): 206 s on 8 vCPUs (AMD EPYC).", "single points of a molecule in VASP, in r²SCAN+rVV10 (2 atoms): 183 s on 8 vCPUs (AMD EPYC).", "search over packings with the learned potential PET-MAD-S and D3, 2 runs (71 to 75 atoms): 309 to 353 s each on 16 vCPUs (Intel Xeon).", "rev-vdW-DF2 relaxation in VASP, with the learned potential PET-MAD-S choosing the steps, 9 runs (71 to 146 atoms): 1,550 to 10,033 s each on 32 vCPUs (AMD EPYC, Intel Xeon).", "rev-vdW-DF2 relaxation in VASP, with the learned potential PET-MAD-S choosing the steps, 7 runs (12 to 28 atoms): 620 to 2,496 s each on 16 vCPUs (AMD EPYC, Intel Xeon).", "single points in VASP, in rev-vdW-DF2, optB88-vdW, BEEF-vdW, 4 runs (71 to 146 atoms): 2,047 to 7,255 s each on 32 vCPUs (AMD EPYC, Intel Xeon).", "single points in VASP, in r²SCAN+rVV10, 6 runs (12 to 146 atoms): 1,869 to 18,115 s each on 32 vCPUs (AMD EPYC, Intel Xeon).", "single points in VASP, in rev-vdW-DF2, with spin, 3 runs (71 to 146 atoms): 938 to 3,585 s each on 32 vCPUs (AMD EPYC, Intel Xeon).", "single points in VASP, in rev-vdW-DF2, optB88-vdW, BEEF-vdW, 4 runs (12 to 28 atoms): 1,717 to 2,826 s each on 16 vCPUs (AMD EPYC).", "search over packings with the learned potential PET-MAD-S and D3 (146 atoms): 689 s on 32 vCPUs (AMD EPYC)."]}